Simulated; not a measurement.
{"material": "Fm-3m InTe(111) on P6₃/mmc MoS₂(0001)", "family": "metals on semiconductors and insulators", "design": {"substrate": "MoS2", "film": "InTe", "fit": 1}, "method": "One abrupt interface between two stoichiometric slabs in vacuum, at 0 K, with the film strained to the substrate. Indices are on the axes of each space group's standard setting. Each crystal was relaxed beforehand in r²SCAN+rVV10 in VASP. The learned potential PET-MAD ranked its faces and endings, and with D3 chose the arrangement, and but for magnetic metals and some other magnets set the film's thinning and inner displacements and each slab's far face, which DFT holds as they are. r²SCAN+rVV10 in our DFT code (PAW, 480 eV, dipole correction) relaxed up to 6 Å on each side of the interface, and the same atoms of each slab alone, for up to three pairs of endings. The values are those of the pair with the highest work of separation less the cost of its two cuts, which is the potential's less what the bare slabs gain in DFT. Band edges are those of the unstrained bulk crystals in HSE06, plus any spin–orbit shift from r²SCAN in VASP, lined up by the atoms' potentials in each slab's middle, and followed to the interface along any field there.", "check_against_measurements": {"summary": "The barriers were compared with published measurements on 249 pairs, whatever face was measured and with a pair's two barriers related by its measured gap, and were 0.45 eV off for electrons and 0.53 for holes (root mean square), with the largest misses on wide gaps. Their differences between two substrates under one metal beat predicting none, though for electrons only narrowly without the gaps of over 5 eV, but those between two metals on one substrate didn't: they were 0.44 eV off against 0.38, though 70% of those measured at 0.2 eV or more had the right sign. The works were compared with those of 62 pairs, mostly from liquid drops on ceramics or glass and then raised by 28% (the median by which the solid metals' calculated surface energies exceed their liquids' measured surface tensions), and were 0.76 J/m² too high on average, most of all on nitrides, SiC and diamond, and their differences were worse than predicting none (1.04 against 0.54 J/m²). The dipole is unchecked. Where two metals' barriers were calculated to differ by 0.65 eV or more, the measured difference was typically a third of that, so a ranking of metals is the calculation's, and may not hold in real contacts. The 25 electron barriers that were calculated at 0.6 eV or less, with 1.5 eV or more for holes, were 0.5 eV too low on average. About a fifth of the library was added after this comparison: most of its magnets, ordered alloys and semimetals, every crystal of over 24 atoms, and those with Pr, Nd or a noble gas. Eleven electron barriers with those metals, seven of them Cr's, were then 0.77 eV off, or 0.43 without Cr on BN, which was 2.2 eV too low. Three more were stopped unfinished.", "properties": {"electron barrier": {"bar": "missed, with an error in a change of substrate of 0.63 eV, against a bar of 0.40 and 1.31 for predicting no change", "least_change_taken_as_resolved": "0.65 eV"}, "hole barrier": {"bar": "missed, with an error in a change of substrate of 0.80 eV, against a bar of 0.40 and 1.71 for predicting no change", "least_change_taken_as_resolved": "0.8 eV"}}, "failed": {"a barrier's change between two metals on one substrate": "an error of 0.44 eV, against a bar of 0.40 and 0.38 for predicting no change", "work of separation": "an error in a change of 1.04 J/m², against a bar of 0.45 and 0.54 for predicting no change"}}, "known_limit": "Against measurements of liquid metals on crystals with a gap, this method's works of separation did worse than predicting no change. They are those of ideal, clean faces, and can be many times the measured ones, above all on diamond, SiC and nitrides.", "warnings": ["Nothing tests how far the two crystals would react in time, or whether this interface could be grown. Other faces, endings or oxygen contents can give very different values."], "substrate": {"formula": "MoS2", "space_group": "P6_3/mmc", "lattice_lengths_A": [3.175, 3.175, 12.402], "face": "(0001)", "cells_in_the_ending": 1, "outer_planes_before_relaxing": "S, Mo at 1.6 Å", "on_the_relaxed_bare_face": "each element's outermost atom lies at a depth of 0.0 Å for S and 1.6 Å for Mo", "hse06_gap_eV": 1.45, "r2scan_rvv10_gap_without_spin_orbit_coupling_eV": 1.01, "spin_orbit_coupling_included": true, "bare_ionisation_energy_eV": 5.73, "bare_electron_affinity_eV": 4.29}, "film": {"formula": "InTe", "space_group": "Fm-3m", "lattice_lengths_A": [6.197, 6.197, 6.197], "face": "(111)", "cells_in_the_ending": 1, "outer_planes_before_relaxing": "In, Te at 1.8 Å", "on_the_relaxed_bare_face": "each element's outermost atom lies at a depth of 0.0 Å for In and 2.0 Å for Te", "note": "The lattice lengths are the unstrained crystal's, and the bare levels the strained film's.", "bare_work_function_eV": 4.06}, "fit": "4 cells of InTe(111) on 7 of MoS₂(0001), with [01-1] along [5-4-10], in 61.1 Å² and 116 atoms; the film is strained by −4.2% and −4.2% in the plane and +4.8% along its normal", "values": {"electron_barrier_eV": 0.36, "hole_barrier_eV": 1.08, "work_of_separation_J_per_m2": 0.33, "shortest_distance_across_A": 3.27, "interface_dipole_eV": -0.58}, "standard_errors": {}, "definitions": {"electron_barrier_eV": "The substrate's conduction edge less the Fermi level.", "hole_barrier_eV": "The Fermi level less the substrate's valence edge.", "work_of_separation_J_per_m2": "The energy to part the interface into two relaxed slabs, with the film still strained.", "shortest_distance_across_A": "The shortest distance between an atom of the substrate and one of the film.", "interface_dipole_eV": "How far joining raises the film's levels against the substrate's, from where a common vacuum level puts them."}, "search": ["the learned potential PET-MAD, with D3's dispersion, relaxed 32 placings of 2 pairs of endings, and has a work of separation of 0.42 J/m² for this one", "MoS₂ ends, before relaxing and in one cell of its face, in S, Mo at 1.6 Å", "InTe ends, before relaxing and in one cell of its face, in In, Te at 1.8 Å"], "other_endings": ["in the same DFT with InTe ending in Te, In at 1.8 Å, which ranks 0.06 J/m² behind: electron barrier 0.83 eV, hole barrier 0.62 eV, dipole −0.12 eV and work of separation 0.28 J/m², with a bare work function of 5.00 eV for InTe and Te–S nearest across (its joined cell's furthest atom, of Te, moved 0.34 Å)"], "bonding": "shortest distance across 3.27 Å (In–S, the film's atom first); contacts within 1.17 times their covalent radii and 0.7 Å of both atoms' shortest: none", "structure": {"cell_A": [[-1.587, 8.248, 0.0], [-6.35, -5.499, 0.0], [0.0, 0.0, 51.2]], "symbols": "S Mo S S Mo S S Mo S S Mo S S Mo S S Mo S S Mo S S Mo S S Mo S S Mo S S Mo S S Mo S S Mo S S Mo S S Mo S S Mo S S Mo S S Mo S S Mo S S Mo S S Mo S S Mo S S Mo S S Mo S S Mo S S Mo S S Mo S S Mo S Te In Te In Te In Te In Te In Te In Te In Te In Te In Te In Te In Te In Te In Te In Te In Te In", "substrate_atoms": 84, "positions_from_the_learned_potential_A": [[-3.18, -1.83, 6.71], [-4.76, -0.92, 8.26], [-3.18, -1.83, 9.82], [-4.76, -0.92, 12.87], [-3.17, -1.83, 14.43], [-4.76, -0.92, 15.98], [-3.17, -1.83, 19.07], [-4.76, -0.92, 20.63], [-3.17, -1.83, 22.18], [-4.76, -0.92, 25.2], [-3.17, -1.83, 26.76], [-4.75, -0.92, 28.32], [-4.76, 0.92, 6.71], [-6.35, 1.83, 8.26], [-4.76, 0.92, 9.82], [-6.35, 1.83, 12.87], [-4.76, 0.92, 14.43], [-6.35, 1.83, 15.98], [-4.76, 0.92, 19.07], [-6.35, 1.83, 20.63], [-4.76, 0.92, 22.18], [-6.34, 1.82, 25.19], [-4.75, 0.91, 26.75], [-6.33, 1.83, 28.29], [-1.59, 0.92, 6.71], [-3.18, 1.83, 8.26], [-1.59, 0.92, 9.82], [-3.17, 1.83, 12.87], [-1.59, 0.92, 14.43], [-3.17, 1.83, 15.98], [-1.59, 0.92, 19.07], [-3.17, 1.83, 20.63], [-1.59, 0.92, 22.18], [-3.17, 1.83, 25.2], [-1.58, 0.91, 26.76], [-3.17, 1.84, 28.3], [-3.18, 3.67, 6.71], [-4.76, 4.58, 8.26], [-3.18, 3.67, 9.82], [-4.76, 4.58, 12.87], [-3.17, 3.67, 14.43], [-4.76, 4.58, 15.98], [-3.17, 3.67, 19.07], [-4.76, 4.58, 20.63], [-3.17, 3.67, 22.18], [-4.76, 4.58, 25.2], [-3.17, 3.67, 26.76], [-4.77, 4.58, 28.29], [-6.35, 3.67, 6.71], [-6.35, -3.67, 8.26], [-6.35, 3.67, 9.82], [-6.35, -3.67, 12.87], [-6.35, 3.67, 14.43], [-6.35, -3.67, 15.98], [-6.35, 3.67, 19.07], [-6.35, -3.67, 20.63], [-6.35, 3.67, 22.18], [-6.35, -3.67, 25.2], [-6.35, 3.66, 26.74], [-6.35, -3.68, 28.31], [-6.35, -1.83, 6.71], [-1.59, 4.58, 8.26], [-6.35, -1.83, 9.82], [-1.59, 4.58, 12.87], [-6.35, -1.83, 14.43], [-1.59, 4.58, 15.98], [-6.35, -1.83, 19.07], [-1.59, 4.58, 20.63], [-6.35, -1.83, 22.18], [-1.58, 4.58, 25.2], [-6.35, -1.84, 26.77], [-1.58, 4.58, 28.32], [-1.59, 6.42, 6.71], [-1.59, -0.92, 8.26], [-1.59, 6.42, 9.82], [-1.59, -0.92, 12.87], [-1.59, 6.42, 14.43], [-1.59, -0.92, 15.98], [-1.59, 6.42, 19.07], [-1.59, -0.92, 20.63], [-1.59, 6.42, 22.18], [-1.58, -0.92, 25.2], [-1.58, 6.41, 26.76], [-1.58, -0.92, 28.31], [-2.33, 2.76, 44.49], [-3.12, 0.47, 43.01], [-4.73, 2.31, 40.9], [-2.34, 2.77, 39.17], [-3.14, 0.48, 37.29], [-4.72, 2.32, 35.39], [-2.32, 2.74, 33.64], [-3.13, 0.42, 31.4], [-6.3, 4.14, 44.49], [-7.09, 1.85, 43.01], [-0.76, 0.94, 40.9], [-6.31, 4.14, 39.17], [-7.11, 1.85, 37.29], [-0.74, 0.94, 35.42], [-6.31, 4.15, 33.62], [-7.19, 1.86, 31.45], [-3.13, 6.89, 44.49], [-3.92, 4.6, 43.01], [-3.93, -1.81, 40.9], [-3.14, 6.89, 39.17], [-3.93, 4.6, 37.29], [-3.95, -1.82, 35.42], [-1.57, -1.36, 33.72], [-3.83, 4.61, 31.44], [-5.51, 0.02, 44.49], [-6.3, -2.27, 43.01], [-1.55, 5.06, 40.9], [-5.52, 0.02, 39.17], [-6.31, -2.27, 37.29], [-1.55, 5.05, 35.4], [-5.52, 0.03, 33.65], [-6.29, -2.22, 31.36]], "relaxed_positions_A": [[-3.18, -1.83, 6.71], [-4.76, -0.92, 8.26], [-3.18, -1.83, 9.82], [-4.76, -0.92, 12.87], [-3.17, -1.83, 14.43], [-4.76, -0.92, 15.98], [-3.17, -1.83, 19.07], [-4.76, -0.92, 20.63], [-3.17, -1.83, 22.18], [-4.77, -0.93, 25.27], [-3.18, -1.84, 26.83], [-4.77, -0.93, 28.39], [-4.76, 0.92, 6.71], [-6.35, 1.83, 8.26], [-4.76, 0.92, 9.82], [-6.35, 1.83, 12.87], [-4.76, 0.92, 14.43], [-6.35, 1.83, 15.98], [-4.76, 0.92, 19.07], [-6.35, 1.83, 20.63], [-4.76, 0.92, 22.18], [-6.35, 1.82, 25.26], [-4.76, 0.91, 26.82], [-6.34, 1.82, 28.37], [-1.59, 0.92, 6.71], [-3.18, 1.83, 8.26], [-1.59, 0.92, 9.82], [-3.17, 1.83, 12.87], [-1.59, 0.92, 14.43], [-3.17, 1.83, 15.98], [-1.59, 0.92, 19.07], [-3.17, 1.83, 20.63], [-1.59, 0.92, 22.18], [-3.18, 1.83, 25.27], [-1.6, 0.91, 26.83], [-3.18, 1.83, 28.39], [-3.18, 3.67, 6.71], [-4.76, 4.58, 8.26], [-3.18, 3.67, 9.82], [-4.76, 4.58, 12.87], [-3.17, 3.67, 14.43], [-4.76, 4.58, 15.98], [-3.17, 3.67, 19.07], [-4.76, 4.58, 20.63], [-3.17, 3.67, 22.18], [-4.77, 4.58, 25.26], [-3.18, 3.66, 26.82], [-4.78, 4.57, 28.37], [-6.35, 3.67, 6.71], [-6.35, -3.67, 8.26], [-6.35, 3.67, 9.82], [-6.35, -3.67, 12.87], [-6.35, 3.67, 14.43], [-6.35, -3.67, 15.98], [-6.35, 3.67, 19.07], [-6.35, -3.67, 20.63], [-6.35, 3.67, 22.18], [-6.36, -3.67, 25.27], [-6.36, 3.65, 26.81], [-6.35, -3.69, 28.38], [-6.35, -1.83, 6.71], [-1.59, 4.58, 8.26], [-6.35, -1.83, 9.82], [-1.59, 4.58, 12.87], [-6.35, -1.83, 14.43], [-1.59, 4.58, 15.98], [-6.35, -1.83, 19.07], [-1.59, 4.58, 20.63], [-6.35, -1.83, 22.18], [-1.59, 4.57, 25.27], [-6.36, -1.85, 26.83], [-1.59, 4.57, 28.4], [-1.59, 6.42, 6.71], [-1.59, -0.92, 8.26], [-1.59, 6.42, 9.82], [-1.59, -0.92, 12.87], [-1.59, 6.42, 14.43], [-1.59, -0.92, 15.98], [-1.59, 6.42, 19.07], [-1.59, -0.92, 20.63], [-1.59, 6.42, 22.18], [-1.59, -0.93, 25.28], [-1.59, 6.4, 26.83], [-1.59, -0.93, 28.4], [-2.33, 2.79, 44.42], [-3.12, 0.5, 42.94], [-4.72, 2.34, 40.83], [-2.34, 2.8, 39.09], [-3.13, 0.51, 37.22], [-4.72, 2.34, 35.32], [-2.31, 2.77, 33.49], [-3.12, 0.38, 31.49], [-6.29, 4.17, 44.42], [-7.08, 1.88, 42.94], [-0.75, 0.96, 40.83], [-6.31, 4.17, 39.09], [-7.1, 1.88, 37.22], [-0.73, 0.96, 35.35], [-6.3, 4.19, 33.44], [-7.24, 1.81, 31.51], [-3.12, 6.92, 44.42], [-3.91, 4.63, 42.94], [-3.93, -1.79, 40.83], [-3.13, 6.92, 39.09], [-3.92, 4.63, 37.22], [-3.96, -1.81, 35.34], [-1.57, -1.33, 33.57], [-3.84, 4.6, 31.51], [-5.5, 0.04, 44.42], [-6.29, -2.25, 42.94], [-1.54, 5.09, 40.83], [-5.51, 0.05, 39.09], [-6.31, -2.24, 37.22], [-1.54, 5.06, 35.34], [-5.52, 0.07, 33.47], [-6.33, -2.24, 31.45]], "largest_force_eV_per_A": 0.04}, "run_times": ["structure search with the learned potential PET-MAD and D3 (116 atoms): 154 s on 16 vCPUs (Intel Xeon).", "r²SCAN+rVV10 potentials and edges of a bulk crystal in our DFT code (6 atoms): 5 s on 16 vCPUs (Intel Xeon).", "HSE06 band edges of a bulk crystal in our DFT code (6 atoms): 6 s on 16 vCPUs (AMD EPYC).", "r²SCAN+rVV10 relaxation of a slab in our DFT code, 5 runs (32 to 116 atoms): 18 to 213 s each on 16 vCPUs (AMD EPYC, Intel Xeon).", "r²SCAN+rVV10 single point of a slab in our DFT code, 2 runs (116 atoms): 216 to 285 s each on 60 vCPUs (Intel Xeon).", "r²SCAN+rVV10 single point of a slab in our DFT code, 3 runs (32 to 84 atoms): 28 to 155 s each on 16 vCPUs (AMD EPYC, Intel Xeon)."]}